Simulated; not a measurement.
{"property": "nucleation of a metal on a surface: a small cluster, flat against heaped", "metal": "Sn", "atoms": 3, "substrate": "bare cubic TaN(100), distorted", "series": ["Sn clusters on bare cubic TaN(100), distorted, by the number of atoms", "Clusters of 3 atoms on bare cubic TaN(100), distorted, by the metal", "Clusters of 3 Sn atoms, by the substrate"], "slab": "The slab was cut from the bulk crystal, with 3 atomic layers. The lowest is held at the bulk's places. Its cell has 96 atoms. Real cubic TaN has vacancies. This perfect, thin slab distorts, which in r²SCAN+rVV10 lifts one top N in four and lowers the energy by about 0.17 eV for each top Ta. That pattern is this cell's, not a measured one, and another functional or an adsorbate can change it. ", "method": "Plane-wave PAW DFT, with a dipole correction, a 3×3 k-mesh and 0.15 eV of Gaussian smearing, from which the energies are extrapolated to none. PBEsol (cutoff 510 eV) chose the structures. r²SCAN+rVV10 (510 eV) and RPBE (510 eV) relaxed those again wherever they give a value, with no wider search. All are on r²SCAN+rVV10's lattice. In the DFT code each final energy had a search for lower electronic states with collinear spins, which doesn't try every magnetic order. There is no spin–orbit, zero-point or thermal term, and no vibrations were calculated. The free atom is in each method's lowest state, which needn't be the real atom's.", "search": "The learned potentials PET-MAD-S v1.6.0 and PET-OMat-S v1.0.0 (with D3) and a third one relaxed 370 random, grown and altered starts, and any that split or came within 4.3 Å of its periodic image was dropped. PBEsol at 450 eV on a 2×2 k-mesh shifted off Γ began to relax 13 of their low structures, and went on with 9, of which 3 had the full settings. A potential also chose some of the relaxations' steps, but every structure here ends on DFT's own forces (at most 0.06 eV/Å, or 0.08 in the other relaxed methods).", "definitions": "A cluster is heaped if an atom sits on top of others, or stands over 1.2 Å above one and clearly further from the slab, so an upright one counts. Any other is called flat, and can be tilted, puckered or even three-dimensional. Either may be a saddle. One under which a bond of the slab has parted counts apart, as reacted. Reactions, alloying and defects weren't searched for. But for their difference, the energies are of the lower of flat and heaped, and a positive binding is a gain.", "known_errors": "This method missed our own marks against measurements. In r²SCAN+rVV10, dimers' binding on metals had a median error of 47% (0.09 eV; always guessing the measured median gives 34%), too strong in 6 of 14, with the right sign in 10 of 11 changes over 0.1 eV. Lone atoms' binding, nearly all on metals, had a median error of 26% (0.53 eV; always guessing the measured median gives 15%), too strong in 21 of 26, with the right sign in 48 of 62 changes over 0.1 eV. Whether the flat cluster of six is the lower gave the observed wetting in 50 of 59 pairs, and wrongly said 'wets' in 9 and 'does not wet' in 0, while guessing that metals alone are wetted gets 50. No nitride, silica or passivated face was among these. A search of twice the effort from another seed, on 25 random pairs of this sort, ended over 0.1 eV lower for 8 of 129 structures and as much higher for 1 (by at most 1.2 eV, or 11% of that one's binding against free atoms). It found 6 forms that the first hadn't, and missed 3. With a denser mesh (and a metal one layer thicker) or a wider sheet, the binding per atom of 12 clusters of four against free atoms moved by at most 0.09 eV (2%). Heaped less flat moved by at most 0.11 eV (10% of its mean size), but for one case whose new search missed the lowest heap, by 2.0 eV.", "doubts": ["Some of these results are doubtful; see the notes after them."], "energies_eV": {"binding per atom, against lone adatoms": {"PBEsol": 0.03, "r²SCAN+rVV10": -0.08, "RPBE": 0.01}, "binding of the last atom, against a lone adatom": {"PBEsol": -0.01, "r²SCAN+rVV10": -0.19, "RPBE": -0.01}, "binding per atom, against free atoms": {"PBEsol": 3.62, "r²SCAN+rVV10": 3.47, "RPBE": 2.68}}, "agreement_on_the_sign": {"binding per atom, against lone adatoms": "too close to tell, as a value is within 0.04 eV of zero"}, "forms_not_found": {"heaped": "Of the heaped structures that PBEsol followed, 5 became flat."}, "structures_in_PBEsol": {"surface_cell_ang": [[12.41, 0.0], [0.0, 12.41]], "flat": {"shape": "planar", "raised_atoms": 0, "distances_between_neighbours_ang": [3.05, 3.12], "each_atom's_nearest_in_the_slab_ang": ["N 2.34", "N 2.37", "N 2.29"], "heights_over_the_clean_slab's_highest_atom_but_H_ang": [2.03, 2.04, 1.92], "largest_move_of_a_slab_atom_but_H_ang": 0.32, "bader_charge_e": 0.21, "atoms'_Hirshfeld_moments_muB": [0.0, 0.0, 0.0], "moment_of_the_cell_muB": 0.0, "work_function_eV": 3.73, "binding_within_the_cluster_lifted_off_and_frozen_eV": 4.96, "binding_of_that_frozen_cluster_to_the_slab_eV": 5.9, "distance_to_its_periodic_image_ang": 9.3, "atoms_from_its_middle_ang": ["Sn 2.06 -0.97 0.03", "Sn -0.99 -1.07 0.04", "Sn -1.08 2.04 -0.07"], "nearest_slab_atoms_ang": ["N -1.09 2.09 -2.37", "N 2.08 -1.05 -2.31", "N -1.12 -1.00 -2.32", "Ta 0.57 0.54 -2.27", "Ta -2.80 0.63 -2.33", "Ta 0.53 -2.59 -2.34", "Ta 3.49 0.63 -2.37", "Ta -2.78 3.58 -2.34", "Ta 0.52 3.72 -2.37", "Ta 3.52 -2.67 -2.36", "Ta -2.73 -2.66 -2.36"]}}, "lone_adatom": {"binding_against_the_free_atom_eV": {"PBEsol": 3.59, "r²SCAN+rVV10": 3.55, "RPBE": 2.66}, "in_PBEsol": {"each_atom's_nearest_in_the_slab_ang": ["N 2.23"], "heights_over_the_clean_slab's_highest_atom_but_H_ang": [1.8], "largest_move_of_a_slab_atom_but_H_ang": 0.42, "bader_charge_e": -0.05, "atoms'_Hirshfeld_moments_muB": [0.0], "moment_of_the_cell_muB": 0.0, "work_function_eV": 3.6}}, "free_atom's_unpaired_electrons": {"PBEsol": 2.0, "r²SCAN+rVV10": 2.0, "RPBE": 2.0}, "clean_slab_in_PBEsol": {"work_function_eV": 3.39}, "other_runs": "Those of the lone adatom, the clean slab and the other references are in this pair's record of two atoms, and each smaller cluster's in its own.", "notes_on_the_results": {"doubts": ["The program questioned the state or energy of the free atom in PBEsol (fractionally_occupied_shell).", "The clean slab is magnetic in r²SCAN+rVV10, which may be an artefact, and the energies there include whatever of that magnetism the metal quenches."]}, "run_times": ["relaxations with a learned potential, and not DFT, 3 runs (99 atoms): 1 to 15 s each on one shared H100.", "search for a cluster's structures on the learned potential PET-MAD-S v1.6.0 (99 atoms): 477 s on 8 vCPUs (AMD EPYC).", "search for a cluster's structures on the learned potential PET-OMat-S v1.0.0 (99 atoms): 367 s on 8 vCPUs (AMD EPYC).", "PBEsol points of a first look at a cluster, in the DFT code, 3 runs (99 atoms): 132 to 396 s each on 8 vCPUs (AMD EPYC, AMD EPYC 9755, Intel Xeon).", "PBEsol points of a first look at a cluster (first steps chosen on PET-OMat-S v1.0.0, corrected to them), in the DFT code, 4 runs (99 atoms): 226 to 402 s each on 8 vCPUs (AMD EPYC, AMD EPYC 9755, Intel Xeon).", "PBEsol points of a first look at a cluster (first steps chosen on PET-MAD-S v1.6.0, corrected to them), in the DFT code, 6 runs (99 atoms): 133 to 331 s each on 8 vCPUs (AMD EPYC, Intel Xeon).", "PBEsol points that relax a cluster (first steps chosen on PET-OMat-S v1.0.0, corrected to them), in the DFT code, 2 runs (99 atoms): 232 to 342 s each on 8 vCPUs (AMD EPYC, Intel Xeon).", "PBEsol points that relax a cluster (first steps chosen on PET-MAD-S v1.6.0, corrected to them), in the DFT code, 6 runs (99 atoms): 358 to 1,784 s each on 8 vCPUs (AMD EPYC, AMD EPYC 9755, Intel Xeon).", "PBEsol points that relax a cluster, in the DFT code (99 atoms): 581 s on 8 vCPUs (Intel Xeon).", "PBEsol points that relax a cluster, with the search for lower states, in the DFT code (99 atoms): 1,647 s on 32 vCPUs (AMD EPYC 9755).", "PBEsol points that relax a cluster, with the search for lower states (first steps chosen on PET-OMat-S v1.0.0, corrected to them), in the DFT code (99 atoms): 1,132 s on 32 vCPUs (AMD EPYC 9755).", "PBEsol points that relax a cluster, with the search for lower states (first steps chosen on PET-MAD-S v1.6.0, corrected to them), in the DFT code (99 atoms): 4,334 s on 32 vCPUs (Intel Xeon).", "r²SCAN+rVV10 points that relax a cluster, with the search for lower states, in the DFT code (99 atoms): 6,561 s on 32 vCPUs (AMD EPYC).", "RPBE points that relax a cluster, with the search for lower states, in the DFT code (99 atoms): 5,690 s on 32 vCPUs (AMD EPYC 9755).", "PBEsol single points of a cluster lifted off its slab, with the search for lower states, in the DFT code (3 atoms): 44 s on 8 vCPUs (AMD EPYC 9755)."]}